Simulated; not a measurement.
{"series": "Core-level shifts of the host's atoms around a guest on a site of W in bulk 2H-WS₂", "what_changes": "the guest and the charge, and with them at times the shape or the kind of site", "about": "These values are gathered from the members' own records, and the series may have further members that aren't given here. A pair of members is compared in the methods that have both. The methods disagree on it if two put it in opposite orders, each by more than any stated margin, and it's otherwise too close to tell if one is within that margin. Signs are counted likewise. A percentage is null where the mean size is within the margin. Agreement between methods doesn't show that they're right.", "quantities": [{"quantity": "the S 2p shift of any S that is bonded to H, or else of the defect's own S, or else of the one whose bonds it changes most, or if our count of bonds finds none, of the one within 5.5 Å that has the largest initial-state shift, against its own site in the perfect crystal (or, if it's on none, the mean of the sites), in eV", "methods_and_checks": ["Each is a ΔSCF shift in VASP, with a whole core hole, on r²SCAN's structure in a cell of 120 sites, and is positive for a higher binding energy. A small v is a vacancy. This method missed its lab check: r²SCAN's shifts of hosts' atoms were a mean 56% off those measured for the same bonds at surfaces, at interfaces and in films, mostly too large at charged defects and too small at neutral ones, and its shifts of guests were 89% off. That of Si–H in silicon had the wrong sign, and no metal's line was checked. In our tests on a few gas molecules, the frozen core of this PAW file for S made S 2p shifts about 6% larger than all-electron ΔSCF's in PySCF."], "members": [{"member": "Mo_W(0)", "note": "The S is on or near a site of its own, 2.4 Å from the nearest part of the defect, and has 1 Mo at 2.40 Å and 2 W at 2.40 Å.", "r²SCAN": -0.06, "HSE06": -0.06, "PBEsol": -0.05}, {"member": "Nb_W(-1)", "note": "The S is on or near a site of its own, 2.4 Å from the nearest part of the defect, and has 2 W at 2.40 Å and 1 Nb at 2.44 Å.", "r²SCAN": -0.77, "HSE06": -0.79, "PBEsol": -0.74}, {"member": "Ta_W(-1)", "note": "The S is on or near a site of its own, 2.4 Å from the nearest part of the defect, and has 2 W at 2.41 Å and 1 Ta at 2.44 Å.", "r²SCAN": -0.73, "HSE06": -0.75, "PBEsol": -0.7}, {"member": "Ti_W(-2)", "note": "The S is on or near a site of its own, 2.4 Å from the nearest part of the defect, and has 1 Ti at 2.40 Å and 2 W at 2.40 Å.", "r²SCAN": -1.48, "HSE06": -1.52, "PBEsol": -1.42}], "agreement": {"margin": 0.1, "all methods": {"on_each_member's_sign": {"agree": 3, "disagree": 0, "too_close_to_tell": 1}, "on_each_pair's_order": {"agree": 5, "disagree": 0, "too_close_to_tell": 1}}, "HSE06 against r²SCAN": {"on_each_member's_sign": {"agree": 3, "disagree": 0, "too_close_to_tell": 1}, "on_each_pair's_order": {"agree": 5, "disagree": 0, "too_close_to_tell": 1}, "mean_difference": -0.02, "mean_absolute_difference_as_percent_of_the_mean_size": 2.6, "mean_absolute_difference_in_changes_between_members_as_percent_of_their_mean_size": 2.8}, "PBEsol against r²SCAN": {"on_each_member's_sign": {"agree": 3, "disagree": 0, "too_close_to_tell": 1}, "on_each_pair's_order": {"agree": 5, "disagree": 0, "too_close_to_tell": 1}, "mean_difference": 0.0325, "mean_absolute_difference_as_percent_of_the_mean_size": 4.3, "mean_absolute_difference_in_changes_between_members_as_percent_of_their_mean_size": 3.5}}}, {"quantity": "the W 4f shift of the defect's own W, or else of the one whose bonds it changes most, or if our count of bonds finds none, of the one within 5.5 Å that has the largest initial-state shift, against its own site in the perfect crystal (or, if it's on none, the mean of the sites), in eV", "methods_and_checks": ["Each is a ΔSCF shift in VASP, with a whole core hole, on r²SCAN's structure in a cell of 120 sites, and is positive for a higher binding energy. A small v is a vacancy. This method missed its lab check: r²SCAN's shifts of hosts' atoms were a mean 56% off those measured for the same bonds at surfaces, at interfaces and in films, mostly too large at charged defects and too small at neutral ones, and its shifts of guests were 89% off. That of Si–H in silicon had the wrong sign, and no metal's line was checked."], "members": [{"member": "Mo_W(0)", "note": "The W is on or near a site of its own, 3.2 Å from the nearest part of the defect, and has 6 S at 2.40 Å. It was chosen for its initial-state shift.", "r²SCAN": 0.01, "HSE06": 0.02, "PBEsol": 0.01}, {"member": "Nb_W(-1)", "note": "The W is on or near a site of its own, 3.2 Å from the nearest part of the defect, and has 6 S at 2.40 Å. It was chosen for its initial-state shift.", "r²SCAN": -0.52, "HSE06": -0.54, "PBEsol": -0.5}, {"member": "Ta_W(-1)", "note": "The W is on or near a site of its own, 3.2 Å from the nearest part of the defect, and has 6 S at 2.40 to 2.41 Å. It was chosen for its initial-state shift.", "r²SCAN": -0.53, "HSE06": -0.55, "PBEsol": -0.51}, {"member": "Ti_W(-2)", "note": "The W is on or near a site of its own, 3.2 Å from the nearest part of the defect, and has 6 S at 2.40 Å. It was chosen for its initial-state shift.", "r²SCAN": -1.04, "HSE06": -1.08, "PBEsol": -1.0}, {"member": "Ti_W(0)", "note": "The W is on or near a site of its own, 3.2 Å from the nearest part of the defect, and has 6 S at 2.39 to 2.40 Å. It was chosen for its initial-state shift.", "r²SCAN": -0.33, "HSE06": -0.29, "PBEsol": -0.32}], "agreement": {"margin": 0.1, "all methods": {"on_each_member's_sign": {"agree": 4, "disagree": 0, "too_close_to_tell": 1}, "on_each_pair's_order": {"agree": 9, "disagree": 0, "too_close_to_tell": 1}}, "HSE06 against r²SCAN": {"on_each_member's_sign": {"agree": 4, "disagree": 0, "too_close_to_tell": 1}, "on_each_pair's_order": {"agree": 9, "disagree": 0, "too_close_to_tell": 1}, "mean_difference": -0.006, "mean_absolute_difference_as_percent_of_the_mean_size": 5.3, "mean_absolute_difference_in_changes_between_members_as_percent_of_their_mean_size": 8.3}, "PBEsol against r²SCAN": {"on_each_member's_sign": {"agree": 4, "disagree": 0, "too_close_to_tell": 1}, "on_each_pair's_order": {"agree": 9, "disagree": 0, "too_close_to_tell": 1}, "mean_difference": 0.018, "mean_absolute_difference_as_percent_of_the_mean_size": 3.7, "mean_absolute_difference_in_changes_between_members_as_percent_of_their_mean_size": 3.9}}}]}